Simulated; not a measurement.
{"material": "amorphous As₃₆Si₈Se₅₆", "family": "chalcogenide glasses", "design": {"Ge": 0, "As": 36, "Sb": 0, "Si": 8, "Ga": 0, "chalcogens": {"Se": 100}}, "nominal_atomic_percent": {"As": 36, "Si": 8, "Se": 56.0}, "method": "One small cell of this glass, which a learned potential quenched from the melt. r²SCAN-D3 in the DFT code relaxed the atoms without spin, in a cell whose volume the potential had set, and HSE06 was run on the result. A gap lies between a cell's highest filled and lowest empty levels at Γ. The gap without tail states leaves about four orbitals per hundred atoms out of each band. The formation energy is from the elements' crystals, with no correction. The quench is many orders of magnitude faster than any real melt's, and the glass has no hydrogen or pores, so a deposited film may be denser or lighter. This composition may crystallise or unmix when it is really melted. In tests r²SCAN-D3 lowered the potential's resting cells by 20 to 75 meV/atom, so the potential's structures are approximate.", "check_against_measurements": "None of these values has been checked against measurements.", "atoms_in_the_cell": {"As": 30, "Se": 46, "Si": 7}, "shows_crystalline_order": false, "formation_energy_ev_per_atom": -0.109, "r2scan_gap_ev": 0.412, "r2scan_gap_without_tail_states_ev": 1.753, "hse06_gap_ev": 0.805, "hse06_gap_without_tail_states_ev": 2.244, "relaxation": {"converged": true, "steps": 15, "energy_change_ev": -1.543, "largest_force_left_ev_per_angstrom": 0.045}, "structure_from_the_learned_potential": {"cubic_cell_side_angstrom": 13.685, "positions_angstrom": {"As": [[4.842, 1.303, 3.374], [3.002, 0.784, 1.763], [6.541, 1.262, 1.593], [3.528, 9.245, 8.453], [0.473, 10.7, 8.934], [7.095, 0.907, 9.75], [6.489, 6.371, 12.997], [8.183, 5.279, 3.749], [12.211, 7.721, 9.729], [8.668, 11.327, 3.676], [4.588, 4.289, 2.77], [3.25, 11.894, 4.527], [6.41, 3.644, 1.035], [9.91, 2.75, 10.758], [0.783, 3.5, 3.03], [9.58, 9.095, 6.12], [12.134, 3.153, 4.215], [3.602, 13.056, 9.847], [13.616, 3.825, 11.007], [11.806, 9.918, 8.625], [2.073, 3.394, 8.137], [6.074, 10.284, 6.258], [4.783, 3.104, 12.927], [4.352, 6.847, 2.683], [9.593, 11.593, 5.982], [11.929, 3.405, 0.049], [9.438, 4.948, 5.938], [7.58, 9.659, 13.162], [13.337, 0.256, 8.98], [8.558, 1.346, 3.091]], "Se": [[0.084, 8.787, 3.479], [0.309, 12.39, 7.24], [6.368, 7.406, 1.56], [5.661, 11.357, 0.42], [11.046, 4.017, 8.967], [9.003, 10.64, 11.431], [2.564, 8.059, 6.573], [2.267, 4.614, 4.423], [11.648, 5.36, 5.015], [9.82, 7.308, 9.809], [0.545, 5.292, 8.022], [10.923, 0.281, 8.575], [9.217, 2.537, 6.176], [3.339, 13.459, 12.226], [7.656, 3.235, 10.01], [7.135, 0.443, 12.153], [1.345, 1.179, 3.479], [4.042, 4.757, 7.831], [9.398, 9.021, 3.724], [4.125, 11.681, 6.784], [4.312, 5.417, 12.468], [6.168, 4.314, 4.633], [9.256, 3.557, 2.416], [6.148, 8.377, 11.711], [9.23, 7.72, 13.557], [12.464, 12.274, 3.905], [10.067, 4.394, 12.51], [11.399, 10.621, 0.989], [5.389, 11.45, 10.256], [12.78, 1.809, 12.097], [13.526, 12.242, 10.682], [2.78, 2.884, 0.59], [5.392, 12.705, 3.795], [2.613, 7.447, 1.071], [12.328, 8.776, 11.892], [4.794, 1.386, 9.206], [13.667, 4.989, 13.125], [1.399, 11.14, 1.198], [2.2, 3.173, 10.55], [3.845, 9.705, 3.632], [10.089, 0.393, 1.478], [5.847, 8.669, 8.044], [2.852, 7.53, 10.099], [11.983, 8.962, 6.436], [7.613, 11.865, 7.294], [13.01, 2.145, 6.238]], "Si": [[11.076, 2.284, 7.475], [10.055, 8.626, 11.658], [13.184, 10.714, 2.399], [2.021, 9.255, 2.348], [10.627, 12.127, 2.544], [5.447, 12.577, 12.252], [2.513, 6.417, 8.15]]}}, "structure_relaxed_by_dft": {"cubic_cell_side_angstrom": 13.685, "positions_angstrom": {"As": [[4.689, 1.029, 3.403], [3.032, 0.903, 1.509], [6.44, 1.099, 1.659], [3.368, 9.645, 8.86], [0.143, 10.475, 9.304], [7.27, 1.185, 9.757], [6.735, 6.204, 13.113], [8.323, 5.134, 3.875], [11.819, 7.571, 9.546], [8.606, 11.064, 3.296], [4.56, 4.441, 2.825], [2.826, 11.713, 4.566], [6.228, 3.458, 1.126], [10.065, 2.77, 10.814], [0.875, 3.327, 3.046], [9.649, 9.043, 5.847], [12.398, 2.908, 4.403], [3.81, 13.523, 9.58], [0.112, 3.946, 11.054], [11.561, 9.767, 8.504], [2.363, 3.712, 8.152], [5.874, 10.379, 6.22], [4.712, 3.108, 12.923], [4.488, 6.95, 2.712], [9.444, 11.516, 5.617], [12.15, 3.74, 0.068], [9.641, 4.761, 6.018], [7.524, 9.614, 13.4], [13.235, 0.079, 9.259], [8.507, 1.27, 3.079]], "Se": [[13.414, 8.511, 2.908], [0.473, 12.225, 7.652], [6.574, 7.233, 1.708], [5.641, 11.289, 0.031], [11.334, 3.821, 9.009], [8.999, 10.637, 11.796], [1.924, 8.618, 7.183], [2.72, 3.982, 4.465], [11.797, 5.181, 4.957], [9.458, 7.332, 10.028], [0.604, 5.379, 8.186], [10.86, 0.102, 8.561], [9.551, 2.363, 6.071], [3.429, 13.619, 11.978], [7.863, 3.494, 10.111], [7.162, 0.672, 12.14], [1.054, 0.942, 2.897], [4.066, 5.426, 7.961], [9.653, 8.883, 3.421], [3.937, 11.756, 6.718], [4.539, 5.462, 12.447], [6.184, 4.329, 4.682], [9.272, 3.463, 2.454], [6.393, 8.15, 11.79], [9.519, 7.584, 0.165], [12.33, 12.057, 3.834], [10.266, 4.547, 12.389], [11.47, 10.958, 0.62], [5.649, 11.964, 9.896], [13.041, 2.001, 12.325], [12.985, 12.087, 10.922], [2.675, 3.126, 0.625], [4.699, 12.309, 3.216], [2.801, 7.427, 1.066], [12.297, 8.605, 11.696], [5.07, 1.833, 9.033], [0.223, 5.264, 13.119], [1.468, 11.076, 1.31], [2.292, 3.079, 10.524], [3.328, 9.396, 4.092], [9.999, 0.418, 1.368], [5.546, 8.84, 8.074], [2.793, 7.848, 10.458], [12.027, 8.924, 6.306], [7.535, 11.978, 6.955], [13.307, 2.079, 6.484]], "Si": [[11.258, 2.082, 7.561], [10.012, 8.545, 11.907], [13.075, 10.654, 2.189], [1.871, 9.08, 2.351], [10.553, 12.121, 2.353], [5.539, 12.733, 12.048], [2.333, 6.813, 8.492]]}}, "run_times": ["a learned potential's quench at 0.5 K/ps in LAMMPS, 4 melts to a run, 4 runs (400 atoms): 5,688 to 6,184 s each on 4 vCPUs (AMD EPYC).", "a learned potential's quench of 6 small cells in LAMMPS (78 atoms): 211 s on 4 vCPUs (AMD EPYC).", "r²SCAN-D3 relaxation, 6 runs (78 to 83 atoms): 204 to 625 s each on 16 vCPUs (AMD EPYC).", "r²SCAN-D3 single point, 6 runs (78 to 83 atoms): 16 to 50 s each on 16 vCPUs (AMD EPYC, Intel Xeon).", "HSE06 single point, 6 runs (78 to 83 atoms): 30 to 94 s each on 16 vCPUs (AMD EPYC, Intel Xeon)."]}